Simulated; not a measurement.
{"material": "R-3m NaN₃(01-12) on Pnna BiTaO₄(010)", "family": "junctions of semiconductors and insulators", "design": {"substrate": "BiTaO4", "film": "NaN3", "fit": 1}, "method": "One abrupt interface between two stoichiometric slabs in vacuum, at 0 K, with the film strained to the substrate. Indices are on the axes of each space group's standard setting. Each crystal was relaxed beforehand in r²SCAN+rVV10 in VASP. The learned potential PET-MAD ranked its faces and endings, and with D3 chose the arrangement, and but for magnetic metals and some other magnets set the film's thinning and inner displacements and each slab's far face, which DFT holds as they are. r²SCAN+rVV10 in our DFT code (PAW, 480 eV, dipole correction) relaxed up to 6 Å on each side of the interface, and the same atoms of each slab alone, for up to three pairs of endings. The values are those of the pair with the highest work of separation less the cost of its two cuts, which is the potential's less what the bare slabs gain in DFT. Band edges are those of the unstrained bulk crystals in HSE06, plus any spin–orbit shift from r²SCAN in VASP, lined up by the atoms' potentials in each slab's middle, and followed to the interface along any field there.", "check_against_measurements": {"summary": "The valence offsets were compared with published measurements on 103 pairs, whatever face was measured, and the conduction offsets on 40, many of them derived from measured gaps. They were 0.91 and 0.93 eV off (root mean square). Half of the valence offsets were within 0.38 eV, but 19 missed by over 1 eV, and the worst by 3.9 eV. Sorted afterwards, those with a face that is said to be made neutral by a partly filled plane, or with a warning of a field, did no better than predicting no change, and those with a gap of over 6 eV were about 1.2 eV off. The work and the dipole are unchecked. About a fifth of the library was added after this comparison: most of its magnets, ordered alloys and semimetals, every crystal of over 24 atoms, and those with Pr, Nd or a noble gas.", "properties": {"valence offset": {"bar": "missed, with a mean error in a change of 0.92 eV, against a bar of 0.35 and 1.76 for predicting no change", "least_change_taken_as_resolved": "0.95 eV"}, "conduction offset": {"bar": "missed, with a mean error in a change of 0.70 eV, against a bar of 0.35 and 1.42 for predicting no change", "least_change_taken_as_resolved": "0.95 eV"}}}, "known_limit": "Our DFT code often warns that a k-mesh, which is shifted off Γ, lacks the crystal's symmetry. For 107 bulk crystals with that warning, the HSE06 gaps were within 0.1 eV of VASP's. Its effect on the slabs is untested.", "warnings": ["Nothing tests how far the two crystals would react in time, or whether this interface could be grown. Other faces, endings or oxygen contents can give very different values."], "caution": "Some of these results are doubtful; see the notes after them.", "substrate": {"formula": "BiTaO4", "space_group": "Pnna", "lattice_lengths_A": [5.634, 11.756, 4.963], "face": "(010)", "cells_in_the_ending": 1, "outer_planes_before_relaxing": "Bi, O₂ at 1.1 Å, O₂ at 2.3 Å, Ta₂ at 2.9 Å (the cut goes through a plane of Bi₂, and leaves it partly filled, with Bi)", "on_the_relaxed_bare_face": "each element's outermost atom lies at a depth of 0.0 Å for Bi, 0.4 Å for O and 2.2 Å for Ta", "hse06_gap_eV": 4.21, "r2scan_rvv10_gap_without_spin_orbit_coupling_eV": 3.47, "spin_orbit_coupling_included": true, "bare_ionisation_energy_eV": 5.96, "bare_electron_affinity_eV": 1.75}, "film": {"formula": "NaN3", "space_group": "R-3m", "lattice_lengths_A": [3.551, 3.551, 15.253], "face": "(01-12)", "cells_in_the_ending": 1, "outer_planes_before_relaxing": "N, NaN at 0.4 Å, N at 0.9 Å, N at 2.9 Å", "on_the_relaxed_bare_face": "each element's outermost atom lies at a depth of 0.0 Å for N and 0.2 Å for Na", "note": "The lattice lengths are the unstrained crystal's, and the bare levels the strained film's.", "hse06_gap_eV": 5.24, "r2scan_rvv10_gap_without_spin_orbit_coupling_eV": 4.34, "spin_orbit_coupling_included": false, "bare_ionisation_energy_eV": 5.83, "bare_electron_affinity_eV": 0.6}, "fit": "4 cells of NaN₃(01-12) on 3 of BiTaO₄(010), with [01-1-1] along [100], in 83.9 Å² and 256 atoms; the film is strained by +4.8% and +2.8% in the plane and −2.4% along its normal", "values": {"valence_offset_eV": 0.4, "conduction_offset_eV": 1.43, "work_of_separation_J_per_m2": 0.3, "shortest_distance_across_A": 2.61, "interface_dipole_eV": 0.28, "alignment": "staggered (type II), with the lower conduction edge in BiTaO₄ and the higher valence edge in NaN₃"}, "standard_errors": {}, "definitions": {"valence_offset_eV": "The film's valence edge less the substrate's.", "conduction_offset_eV": "The film's conduction edge less the substrate's.", "work_of_separation_J_per_m2": "The energy to part the interface into two relaxed slabs, with the film still strained.", "shortest_distance_across_A": "The shortest distance between an atom of the substrate and one of the film.", "interface_dipole_eV": "How far joining raises the film's levels against the substrate's, from where a common vacuum level puts them."}, "search": ["the learned potential PET-MAD, with D3's dispersion, relaxed 32 placings, and has a work of separation of 0.32 J/m² for this one", "BiTaO₄ ends, before relaxing and in one cell of its face, in Bi, O₂ at 1.1 Å, O₂ at 2.3 Å, Ta₂ at 2.9 Å (the cut goes through a plane of Bi₂, and leaves it partly filled, with Bi)", "NaN₃ ends, before relaxing and in one cell of its face, in N, NaN at 0.4 Å, N at 0.9 Å, N at 2.9 Å"], "other_endings": [], "bonding": "shortest distance across 2.61 Å (Na–O, the film's atom first); contacts within 1.17 times their covalent radii and 0.7 Å of both atoms' shortest: Na–O 1.2 per nm² at 2.61 Å, Na–Bi 1.2 per nm² at 3.55 Å", "structure": {"cell_A": [[0.0, 5.634, 0.0], [-14.889, 0.0, 0.0], [0.0, 0.0, 56.0]], "symbols": "Bi O O O O Ta Ta O O O O Bi Bi O O O O Ta Ta O O O O Bi Bi O O O O Ta Ta O O O O Bi Bi O O O O Ta Ta O O O O Bi Bi O O O O Ta Ta O O O O Bi Bi O O O O Ta Ta O O O O Bi Bi O O O O Ta Ta O O O O Bi Bi O O O O Ta Ta O O O O Bi Bi O O O O Ta Ta O O O O Bi Bi O O O O Ta Ta O O O O Bi Bi O O O O Ta Ta O O O O Bi Bi O O O O Ta Ta O O O O Bi N Na N N N Na N N N Na N N N Na N N N Na N N N Na N N N Na N N N Na N N N Na N N N Na N N N Na N N N Na N N N Na N N N Na N N N Na N N N Na N N N Na N N N Na N N N Na N N N Na N N N Na N N N Na N N N Na N N N Na N N N Na N N N Na N N N Na N N N Na N N", "substrate_atoms": 144, "positions_from_the_learned_potential_A": [[-6.35, 4.12, 7.14], [-9.62, 5.0, 7.87], [-5.57, 2.3, 7.73], [-7.48, 0.7, 8.98], [-7.35, 3.68, 8.95], [-6.22, 1.94, 9.53], [-8.79, 4.87, 9.61], [-9.95, 0.69, 10.29], [-4.91, 3.45, 10.24], [-7.91, 5.13, 11.4], [-7.05, 2.34, 11.3], [-6.32, 4.23, 12.49], [-8.57, 1.41, 12.49], [-7.01, 0.49, 13.64], [-7.88, 3.31, 13.64], [-5.0, 4.84, 14.79], [-9.89, 2.02, 14.79], [-8.69, 3.58, 15.43], [-6.2, 0.76, 15.43], [-7.41, 4.84, 16.08], [-7.48, 2.02, 16.08], [-5.4, 0.49, 17.23], [-9.49, 3.31, 17.23], [-6.08, 4.23, 18.37], [-8.8, 1.41, 18.37], [-9.49, 5.14, 19.51], [-5.4, 2.33, 19.51], [-7.48, 0.79, 20.66], [-7.41, 3.61, 20.66], [-6.2, 2.05, 21.31], [-8.69, 4.87, 21.31], [-9.89, 0.79, 21.95], [-5.0, 3.61, 21.95], [-7.88, 5.14, 23.1], [-7.01, 2.33, 23.1], [-6.32, 4.23, 24.25], [-8.57, 1.41, 24.25], [-6.98, 0.49, 25.36], [-7.85, 3.32, 25.47], [-5.18, 4.62, 26.59], [-9.77, 1.9, 26.54], [-8.68, 3.57, 27.28], [-6.1, 0.65, 27.16], [-7.68, 5.06, 27.86], [-7.38, 2.01, 27.79], [-5.37, 0.43, 28.92], [-9.25, 3.11, 29.07], [-8.5, 1.17, 29.48], [-1.39, 4.12, 7.14], [-4.66, 5.0, 7.87], [-0.61, 2.3, 7.73], [-2.52, 0.7, 8.98], [-2.39, 3.68, 8.95], [-1.25, 1.94, 9.53], [-3.83, 4.87, 9.61], [-4.99, 0.69, 10.29], [-14.83, 3.45, 10.24], [-2.94, 5.13, 11.4], [-2.09, 2.34, 11.3], [-1.36, 4.23, 12.49], [-3.6, 1.41, 12.49], [-2.04, 0.49, 13.64], [-2.92, 3.31, 13.64], [-0.04, 4.84, 14.79], [-4.93, 2.02, 14.79], [-3.72, 3.58, 15.43], [-1.24, 0.76, 15.43], [-2.45, 4.84, 16.08], [-2.52, 2.02, 16.08], [-0.44, 0.49, 17.23], [-4.52, 3.31, 17.23], [-1.12, 4.23, 18.37], [-3.84, 1.41, 18.37], [-4.52, 5.14, 19.51], [-0.44, 2.33, 19.51], [-2.52, 0.79, 20.66], [-2.45, 3.61, 20.66], [-1.24, 2.05, 21.31], [-3.72, 4.87, 21.31], [-4.93, 0.79, 21.95], [-0.04, 3.61, 21.95], [-2.92, 5.14, 23.1], [-2.04, 2.33, 23.1], [-1.36, 4.23, 24.25], [-3.6, 1.41, 24.25], [-2.01, 0.5, 25.35], [-2.9, 3.33, 25.46], [-0.22, 4.62, 26.57], [-4.83, 1.9, 26.57], [-3.74, 3.56, 27.29], [-1.11, 0.65, 27.14], [-2.71, 5.06, 27.84], [-2.4, 2.01, 27.75], [-0.4, 0.45, 28.93], [-4.24, 3.1, 29.11], [-3.47, 1.1, 29.42], [-11.31, 4.12, 7.14], [-14.59, 5.0, 7.87], [-10.54, 2.3, 7.73], [-12.44, 0.7, 8.98], [-12.31, 3.68, 8.95], [-11.18, 1.94, 9.53], [-13.75, 4.87, 9.61], [-0.02, 0.69, 10.29], [-9.87, 3.45, 10.24], [-12.87, 5.13, 11.4], [-12.02, 2.34, 11.3], [-11.29, 4.23, 12.49], [-13.53, 1.41, 12.49], [-11.97, 0.49, 13.64], [-12.85, 3.31, 13.64], [-9.96, 4.84, 14.79], [-14.85, 2.02, 14.79], [-13.65, 3.58, 15.43], [-11.17, 0.76, 15.43], [-12.37, 4.84, 16.08], [-12.44, 2.02, 16.08], [-10.36, 0.49, 17.23], [-14.45, 3.31, 17.23], [-11.05, 4.23, 18.37], [-13.77, 1.41, 18.37], [-14.45, 5.14, 19.51], [-10.36, 2.33, 19.51], [-12.44, 0.79, 20.66], [-12.37, 3.61, 20.66], [-11.17, 2.05, 21.31], [-13.65, 4.87, 21.31], [-14.85, 0.79, 21.95], [-9.96, 3.61, 21.95], [-12.85, 5.14, 23.1], [-11.97, 2.33, 23.1], [-11.29, 4.23, 24.25], [-13.53, 1.41, 24.25], [-11.93, 0.5, 25.35], [-12.83, 3.33, 25.44], [-10.13, 4.62, 26.57], [-14.74, 1.9, 26.54], [-13.65, 3.56, 27.27], [-11.04, 0.66, 27.12], [-12.64, 5.08, 27.83], [-12.31, 2.04, 27.73], [-10.36, 0.45, 28.92], [-14.2, 3.09, 29.05], [-13.38, 1.14, 29.42], [-2.63, 1.7, 48.86], [-0.77, 0.05, 48.66], [-2.63, 2.85, 48.69], [-2.62, 4.02, 48.51], [-0.76, 0.32, 46.21], [-2.62, 4.28, 45.99], [-0.76, 1.46, 45.93], [-0.75, 2.6, 45.66], [-2.61, 4.68, 43.57], [-0.75, 2.97, 43.18], [-2.61, 0.16, 43.18], [-2.61, 1.27, 42.79], [-0.75, 3.49, 40.78], [-2.61, 1.79, 40.39], [-0.75, 4.61, 40.39], [-0.75, 0.09, 40.0], [-2.61, 2.31, 38.0], [-0.75, 0.61, 37.61], [-2.61, 3.43, 37.61], [-2.61, 4.54, 37.22], [-0.75, 0.99, 35.12], [-2.64, 4.91, 34.79], [-0.76, 2.13, 34.83], [-0.76, 3.26, 34.55], [-2.54, 5.29, 32.36], [-0.71, 3.62, 31.97], [-2.54, 0.83, 32.27], [-2.57, 1.99, 32.1], [-6.36, 1.7, 48.86], [-4.49, 0.05, 48.66], [-6.35, 2.85, 48.69], [-6.34, 4.02, 48.51], [-4.49, 0.32, 46.21], [-6.34, 4.28, 45.99], [-4.48, 1.46, 45.93], [-4.47, 2.6, 45.66], [-6.34, 4.68, 43.57], [-4.48, 2.97, 43.18], [-6.34, 0.16, 43.18], [-6.34, 1.27, 42.79], [-4.47, 3.49, 40.78], [-6.34, 1.79, 40.39], [-4.47, 4.61, 40.39], [-4.47, 0.09, 40.0], [-6.34, 2.31, 38.0], [-4.48, 0.61, 37.61], [-6.34, 3.43, 37.61], [-6.34, 4.54, 37.22], [-4.47, 1.02, 35.08], [-6.32, 4.95, 34.74], [-4.5, 2.15, 34.75], [-4.53, 3.27, 34.42], [-6.38, 5.31, 32.22], [-4.56, 3.65, 31.65], [-6.38, 0.83, 32.0], [-6.39, 1.98, 31.76], [-10.08, 1.7, 48.86], [-8.21, 0.05, 48.66], [-10.07, 2.85, 48.69], [-10.07, 4.02, 48.51], [-8.21, 0.32, 46.21], [-10.06, 4.28, 45.99], [-8.2, 1.46, 45.93], [-8.2, 2.6, 45.66], [-10.06, 4.68, 43.57], [-8.2, 2.97, 43.18], [-10.06, 0.16, 43.18], [-10.06, 1.27, 42.79], [-8.2, 3.49, 40.78], [-10.06, 1.79, 40.39], [-8.2, 4.61, 40.39], [-8.2, 0.09, 40.0], [-10.06, 2.31, 38.0], [-8.2, 0.61, 37.61], [-10.06, 3.43, 37.61], [-10.06, 4.54, 37.22], [-8.2, 1.01, 35.11], [-10.05, 4.93, 34.84], [-8.2, 2.14, 34.79], [-8.2, 3.27, 34.48], [-10.12, 5.22, 32.39], [-8.24, 3.63, 32.01], [-10.11, 0.74, 32.16], [-10.06, 1.88, 31.9], [-13.8, 1.7, 48.86], [-11.93, 0.05, 48.66], [-13.79, 2.85, 48.69], [-13.79, 4.02, 48.51], [-11.93, 0.32, 46.21], [-13.79, 4.28, 45.99], [-11.92, 1.46, 45.93], [-11.92, 2.6, 45.66], [-13.78, 4.68, 43.57], [-11.92, 2.97, 43.18], [-13.78, 0.16, 43.18], [-13.78, 1.27, 42.79], [-11.92, 3.49, 40.78], [-13.78, 1.79, 40.39], [-11.92, 4.61, 40.39], [-11.92, 0.09, 40.0], [-13.78, 2.31, 38.0], [-11.92, 0.61, 37.61], [-13.78, 3.43, 37.61], [-13.78, 4.54, 37.22], [-11.92, 0.97, 35.14], [-13.8, 4.9, 34.87], [-11.91, 2.11, 34.87], [-11.89, 3.25, 34.6], [-13.75, 5.22, 32.47], [-11.88, 3.56, 32.17], [-13.77, 0.76, 32.36], [-13.78, 1.92, 32.19]], "relaxed_positions_A": [[-6.35, 4.12, 7.14], [-9.62, 5.0, 7.87], [-5.57, 2.3, 7.73], [-7.48, 0.7, 8.98], [-7.35, 3.68, 8.95], [-6.22, 1.94, 9.53], [-8.79, 4.87, 9.61], [-9.95, 0.69, 10.29], [-4.91, 3.45, 10.24], [-7.91, 5.13, 11.4], [-7.05, 2.34, 11.3], [-6.32, 4.23, 12.49], [-8.57, 1.41, 12.49], [-7.01, 0.49, 13.64], [-7.88, 3.31, 13.64], [-5.0, 4.84, 14.79], [-9.89, 2.02, 14.79], [-8.69, 3.58, 15.43], [-6.2, 0.76, 15.43], [-7.41, 4.84, 16.08], [-7.48, 2.02, 16.08], [-5.4, 0.49, 17.23], [-9.49, 3.31, 17.23], [-6.08, 4.23, 18.37], [-8.8, 1.41, 18.37], [-9.49, 5.14, 19.51], [-5.4, 2.33, 19.51], [-7.48, 0.79, 20.66], [-7.41, 3.61, 20.66], [-6.2, 2.05, 21.31], [-8.69, 4.87, 21.31], [-9.89, 0.79, 21.95], [-5.0, 3.61, 21.95], [-7.88, 5.14, 23.1], [-7.01, 2.33, 23.1], [-6.32, 4.23, 24.25], [-8.57, 1.41, 24.25], [-6.97, 0.49, 25.35], [-7.84, 3.31, 25.47], [-5.18, 4.61, 26.58], [-9.78, 1.9, 26.55], [-8.68, 3.55, 27.29], [-6.1, 0.63, 27.15], [-7.69, 5.07, 27.86], [-7.37, 2.01, 27.78], [-5.37, 0.43, 28.92], [-9.22, 3.1, 29.08], [-8.46, 1.14, 29.48], [-1.39, 4.12, 7.14], [-4.66, 5.0, 7.87], [-0.61, 2.3, 7.73], [-2.52, 0.7, 8.98], [-2.39, 3.68, 8.95], [-1.25, 1.94, 9.53], [-3.83, 4.87, 9.61], [-4.99, 0.69, 10.29], [-14.83, 3.45, 10.24], [-2.94, 5.13, 11.4], [-2.09, 2.34, 11.3], [-1.36, 4.23, 12.49], [-3.6, 1.41, 12.49], [-2.04, 0.49, 13.64], [-2.92, 3.31, 13.64], [-0.04, 4.84, 14.79], [-4.93, 2.02, 14.79], [-3.72, 3.58, 15.43], [-1.24, 0.76, 15.43], [-2.45, 4.84, 16.08], [-2.52, 2.02, 16.08], [-0.44, 0.49, 17.23], [-4.52, 3.31, 17.23], [-1.12, 4.23, 18.37], [-3.84, 1.41, 18.37], [-4.52, 5.14, 19.51], [-0.44, 2.33, 19.51], [-2.52, 0.79, 20.66], [-2.45, 3.61, 20.66], [-1.24, 2.05, 21.31], [-3.72, 4.87, 21.31], [-4.93, 0.79, 21.95], [-0.04, 3.61, 21.95], [-2.92, 5.14, 23.1], [-2.04, 2.33, 23.1], [-1.36, 4.23, 24.25], [-3.6, 1.41, 24.25], [-2.01, 0.49, 25.35], [-2.9, 3.32, 25.47], [-0.21, 4.61, 26.57], [-4.83, 1.9, 26.57], [-3.73, 3.54, 27.3], [-1.11, 0.63, 27.14], [-2.72, 5.06, 27.85], [-2.4, 2.0, 27.76], [-0.4, 0.44, 28.93], [-4.25, 3.09, 29.1], [-3.47, 1.09, 29.43], [-11.31, 4.12, 7.14], [-14.59, 5.0, 7.87], [-10.54, 2.3, 7.73], [-12.44, 0.7, 8.98], [-12.31, 3.68, 8.95], [-11.18, 1.94, 9.53], [-13.75, 4.87, 9.61], [-0.02, 0.69, 10.29], [-9.87, 3.45, 10.24], [-12.87, 5.13, 11.4], [-12.02, 2.34, 11.3], [-11.29, 4.23, 12.49], [-13.53, 1.41, 12.49], [-11.97, 0.49, 13.64], [-12.85, 3.31, 13.64], [-9.96, 4.84, 14.79], [-14.85, 2.02, 14.79], [-13.65, 3.58, 15.43], [-11.17, 0.76, 15.43], [-12.37, 4.84, 16.08], [-12.44, 2.02, 16.08], [-10.36, 0.49, 17.23], [-14.45, 3.31, 17.23], [-11.05, 4.23, 18.37], [-13.77, 1.41, 18.37], [-14.45, 5.14, 19.51], [-10.36, 2.33, 19.51], [-12.44, 0.79, 20.66], [-12.37, 3.61, 20.66], [-11.17, 2.05, 21.31], [-13.65, 4.87, 21.31], [-14.85, 0.79, 21.95], [-9.96, 3.61, 21.95], [-12.85, 5.14, 23.1], [-11.97, 2.33, 23.1], [-11.29, 4.23, 24.25], [-13.53, 1.41, 24.25], [-11.93, 0.49, 25.35], [-12.82, 3.32, 25.46], [-10.14, 4.61, 26.57], [-14.75, 1.89, 26.55], [-13.65, 3.55, 27.29], [-11.04, 0.64, 27.13], [-12.65, 5.07, 27.86], [-12.32, 2.02, 27.75], [-10.33, 0.45, 28.91], [-14.21, 3.07, 29.05], [-13.39, 1.11, 29.43], [-2.64, 1.75, 48.82], [-0.77, 0.11, 48.63], [-2.63, 2.91, 48.65], [-2.63, 4.08, 48.48], [-0.77, 0.38, 46.17], [-2.62, 4.33, 45.95], [-0.76, 1.52, 45.9], [-0.75, 2.66, 45.62], [-2.62, 4.73, 43.53], [-0.76, 3.03, 43.14], [-2.62, 0.21, 43.14], [-2.62, 1.33, 42.75], [-0.76, 3.55, 40.75], [-2.62, 1.85, 40.36], [-0.76, 4.66, 40.36], [-0.76, 0.14, 39.97], [-2.62, 2.37, 37.96], [-0.76, 0.67, 37.57], [-2.62, 3.48, 37.57], [-2.62, 4.6, 37.18], [-0.75, 1.0, 35.07], [-2.65, 4.92, 34.77], [-0.76, 2.15, 34.81], [-0.76, 3.29, 34.55], [-2.56, 5.29, 32.31], [-0.72, 3.62, 31.94], [-2.54, 0.83, 32.26], [-2.56, 1.99, 32.12], [-6.36, 1.75, 48.82], [-4.49, 0.11, 48.63], [-6.35, 2.91, 48.65], [-6.35, 4.08, 48.48], [-4.49, 0.38, 46.17], [-6.35, 4.33, 45.95], [-4.48, 1.52, 45.9], [-4.48, 2.66, 45.62], [-6.34, 4.73, 43.53], [-4.48, 3.03, 43.14], [-6.34, 0.21, 43.14], [-6.34, 1.33, 42.75], [-4.48, 3.55, 40.75], [-6.34, 1.85, 40.36], [-4.48, 4.66, 40.36], [-4.48, 0.14, 39.97], [-6.34, 2.37, 37.96], [-4.48, 0.67, 37.57], [-6.34, 3.48, 37.57], [-6.34, 4.6, 37.18], [-4.48, 1.03, 35.04], [-6.32, 4.97, 34.73], [-4.5, 2.17, 34.73], [-4.53, 3.29, 34.41], [-6.39, 5.3, 32.2], [-4.56, 3.66, 31.63], [-6.37, 0.83, 32.01], [-6.38, 1.98, 31.79], [-10.08, 1.75, 48.82], [-8.22, 0.11, 48.63], [-10.08, 2.91, 48.65], [-10.07, 4.08, 48.48], [-8.21, 0.38, 46.17], [-10.07, 4.33, 45.95], [-8.21, 1.52, 45.9], [-8.2, 2.66, 45.62], [-10.06, 4.73, 43.53], [-8.2, 3.03, 43.14], [-10.06, 0.21, 43.14], [-10.06, 1.33, 42.75], [-8.2, 3.55, 40.75], [-10.06, 1.85, 40.36], [-8.2, 4.66, 40.36], [-8.2, 0.14, 39.97], [-10.06, 2.37, 37.96], [-8.2, 0.67, 37.57], [-10.06, 3.48, 37.57], [-10.06, 4.6, 37.18], [-8.2, 1.02, 35.06], [-10.05, 4.95, 34.81], [-8.2, 2.16, 34.77], [-8.2, 3.29, 34.47], [-10.13, 5.22, 32.35], [-8.25, 3.64, 31.99], [-10.11, 0.74, 32.16], [-10.07, 1.89, 31.92], [-13.8, 1.75, 48.82], [-11.94, 0.11, 48.63], [-13.8, 2.91, 48.65], [-13.79, 4.08, 48.48], [-11.93, 0.38, 46.17], [-13.79, 4.33, 45.95], [-11.93, 1.52, 45.9], [-11.92, 2.66, 45.62], [-13.78, 4.73, 43.53], [-11.92, 3.03, 43.14], [-13.78, 0.21, 43.14], [-13.78, 1.33, 42.75], [-11.92, 3.55, 40.75], [-13.78, 1.85, 40.36], [-11.92, 4.66, 40.36], [-11.92, 0.14, 39.97], [-13.78, 2.37, 37.96], [-11.92, 0.67, 37.57], [-13.78, 3.48, 37.57], [-13.78, 4.6, 37.18], [-11.92, 0.98, 35.09], [-13.8, 4.91, 34.84], [-11.9, 2.13, 34.84], [-11.89, 3.27, 34.58], [-13.75, 5.22, 32.41], [-11.9, 3.57, 32.11], [-13.78, 0.76, 32.36], [-13.79, 1.93, 32.23]], "largest_force_eV_per_A": 0.046}, "notes_on_the_results": {"warnings": ["BiTaO₄'s bare levels, and so the dipole, are those of its partly filled plane, and may be far from a real surface's. So may the line-up, where the crystals hardly bond."]}, "run_times": ["structure search with the learned potential PET-MAD and D3 (256 atoms): 830 s on 16 vCPUs (AMD EPYC).", "r²SCAN+rVV10 potentials and edges of a bulk crystal in our DFT code, 2 runs (4 to 24 atoms): 3 to 6 s each on 16 vCPUs (AMD EPYC).", "HSE06 band edges of a bulk crystal in our DFT code (24 atoms): 16 s on 60 vCPUs (AMD EPYC).", "HSE06 band edges of a bulk crystal in our DFT code (4 atoms): 7 s on 16 vCPUs (AMD EPYC).", "r²SCAN+rVV10 relaxation of a slab in our DFT code, 3 runs (112 to 256 atoms): 97 to 1,279 s each on 16 vCPUs (AMD EPYC, Intel Xeon).", "r²SCAN+rVV10 single point of a slab in our DFT code, 3 runs (112 to 256 atoms): 52 to 338 s each on 16 vCPUs (AMD EPYC, Intel Xeon)."]}